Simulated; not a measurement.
{"series": "Thermal ALD from RuO4 and Al(CH3)3", "what_changes": "the film or its face", "about": "These values are gathered from the members' own records, and the series may have further members that aren't given here. A pair of members is compared in the methods that have both. The methods disagree on it if two put it in opposite orders, each by more than any stated margin, and it's otherwise too close to tell if one is within that margin. Signs are counted likewise. A percentage is null where the mean size is within the margin. Agreement between methods doesn't show that they're right.", "quantities": [{"quantity": "the width of the film's window of self-limited growth up to 400 °C, in K (25 for each temperature in it)", "methods_and_checks": ["Our own mean-field simulations of thermal ALD on one face of the film, every 25 °C from 50 to 650 °C, with rate constants from plane-wave DFT: rev-vdW-DF2's structures and vibrations, and each functional's single points. Doses are 10 Pa of the precursor for 2 s and 100 Pa of each co-reactant for 10 s. optB88-vdW is close kin to rev-vdW-DF2, and RPBE has no dispersion, which can give a molecule a false barrier to landing. The model has only the film's own surface and buries free carbon only where a quantity says so, so it can miss the decomposition that ends a real window. It assumes that by-products never return, so that an uphill cycle can run, that a dose of Si or B limits itself, and that just one layer of a compound film can react in a cycle, and mixes freely. It also assumes that H and a co-reactant's own species don't crowd the precursor's, though in DFT's layers they do. Many windows rest on that, so a note gives rev-vdW-DF2's value with shared crowding where it differs. Each cycle has its own list of steps, whose choice can change a carbon-bearing precursor's growth hundreds of times, and decide whether there is any. A full layer can jam, since a step's products need their whole size in it, which can give a false lack of growth. Growth can be very sensitive to those sizes: making one residue 7% smaller cut one cycle's a hundredfold, and giving fragments that differ only in H their own sizes, in place of one, moved some onsets by over 200 K, in several functionals alike. Growth counts as the film's where it's near its composition, the precursor doesn't go on depositing with its residues, and no one foreign solid stays favoured, with over one atom a nm² of its foreign elements on the face, through all the doses (in unlimited growth, the precursor's) of the last cycle, or of most of the last ones where they swing. One usually is after some dose, so a real film may be impure. Growth doesn't count as self-limited where a longer dose of the precursor, or of a co-reactant with Al or Zn, was found to raise the deposit steeply, to several layers. All four functionals put every checked deposition from a halide, a carbonyl or RuO4 too far uphill, by about half of its enthalpy's mean size, so a lack of growth, or etching, may be false even where they agree. This model missed our pass mark against published processes (70% of each outcome right, and temperatures within 50 K, better than guessing their median and 75% in order). So did an earlier version, whose cases guided its changes. It ran at its own doses, on flat faces, and is fitted to no case, but wasn't built blind to any. Growth counted, self-limited or not, at any temperature that the paper tried, unless one foreign solid stayed favoured. The figures are rev-vdW-DF2's. Its new cases are too few for a pass. Of 6 processes that grew the metal, it grew it in 3, but all of those are just old cases with one more dose. In 6 that grew an oxide or a nitride, it grew no metal, but nothing else either. For 7 precursors, its temperatures of decomposition were a mean 219 K from the published ones (42% of the absolute temperature; +162 K with its sign), or 120 K (23%; +40 K) if their carbon can become graphite, against 85 K for guessing their median. Many of the published ones are only upper bounds, and one is disputed. On the old cases, which are no test of the changes, it grew the metal in 19 of the 24 that did (RPBE in 4, and rev-vdW-DF2 in 2 if every adsorbate crowds every other), and wrongly in 3 of the 11 that didn't. It was off by 78 K (16%; +58 K) in 18 lowest reported temperatures of growth, against 47 K for guessing, and by 267 K (50%; +255 K) in 8 of decomposition, or 126 K (24%; +37 K) with graphite, against 86 K. Temperatures outside 50 to 650 °C count as those ends, and without graphite 9 of the 15 precursors didn't decompose below 650 °C. Most of the processes that grew the metal burn the ligands of Ru, Rh or Ir, and none confirms the model's growth from a chloride, or of a silicide or an aluminide. The model also missed our pass mark on published processes for Co, Cu, Ni, Pt, W and four nitrides, with no silicide or aluminide among them. They were listed beforehand, but the model was then changed after runs on closely related cycles, and a few weren't calculated. In rev-vdW-DF2 it grew the metal in 13 of 15 that did (7 if every adsorbate crowds every other, and 4 in RPBE), though two of those were only a Cu precursor's own decomposition. The count stayed at 13 until more of nitrogen's steps were added, which made it 14, but that came after these results had been seen, so the gain is no test. It grew the metal in just 2 of 12 more that had been set aside as poorer tests. It grew a conducting nitride in 2 of 10 that did, and only from 450 °C. Of 28 that gave an oxide, another nitride or nothing, it wrongly grew the conductor in 11 (4 with that crowding), and nothing in 14. With O₂ or O₃ as the only co-reactant, all 12 processes of Co, Cu, Ni and W really gave oxides, but it gave the metal in 7. It was off by a mean 122 K (23% of the absolute temperature; +89 K with its sign) in 11 lowest reported temperatures of growth, most of all on the nitrides, against 79 K for guessing their median. In 11 temperatures of decomposition, many only bounds and none on Cu or Ni, it was off by 264 K (51%; +264 K), or 135 K (26%; +84 K) with graphite, against 66 K. Those figures count as 650 °C the 2 that didn't grow below that, and the 7 that didn't decompose (1 with graphite)."], "members": [{"member": "RuAl(100)", "note": "Near or below the simulated amounts of O*, DFT's layers rebuild the face or react, so their saturation is unsure, and a real face may go on reacting.", "rev-vdW-DF2": 0.0, "r²SCAN+rVV10": 0.0, "optB88-vdW": 0.0, "RPBE": 0.0}, {"member": "RuAl(110)", "note": "RuO3 leaves as fast as its vapour pressure in the model allows at 425 to 450 °C in rev-vdW-DF2; 625 to 650 °C in r²SCAN+rVV10; 450 to 475 and 525 °C in optB88-vdW. That rate is an upper bound, and the pressure can be several powers of ten off, so any etching, onset or end of growth there is unsure. Near or below the simulated amounts of O*, DFT's layers rebuild the face or react, so their saturation is unsure, and a real face may go on reacting.", "rev-vdW-DF2": 0.0, "r²SCAN+rVV10": 0.0, "optB88-vdW": 0.0, "RPBE": 0.0}], "agreement": {"margin": 25.0, "all methods but RPBE": {"on_each_member's_sign": {"agree": 0, "disagree": 0, "too_close_to_tell": 2}, "on_each_pair's_order": {"agree": 0, "disagree": 0, "too_close_to_tell": 1}}, "all methods": {"on_each_member's_sign": {"agree": 0, "disagree": 0, "too_close_to_tell": 2}, "on_each_pair's_order": {"agree": 0, "disagree": 0, "too_close_to_tell": 1}}, "r²SCAN+rVV10 against rev-vdW-DF2": {"on_each_member's_sign": {"agree": 0, "disagree": 0, "too_close_to_tell": 2}, "on_each_pair's_order": {"agree": 0, "disagree": 0, "too_close_to_tell": 1}, "mean_difference": 0.0, "mean_absolute_difference_as_percent_of_the_mean_size": null, "mean_absolute_difference_in_changes_between_members_as_percent_of_their_mean_size": null}, "optB88-vdW against rev-vdW-DF2": {"on_each_member's_sign": {"agree": 0, "disagree": 0, "too_close_to_tell": 2}, "on_each_pair's_order": {"agree": 0, "disagree": 0, "too_close_to_tell": 1}, "mean_difference": 0.0, "mean_absolute_difference_as_percent_of_the_mean_size": null, "mean_absolute_difference_in_changes_between_members_as_percent_of_their_mean_size": null}, "RPBE against rev-vdW-DF2": {"on_each_member's_sign": {"agree": 0, "disagree": 0, "too_close_to_tell": 2}, "on_each_pair's_order": {"agree": 0, "disagree": 0, "too_close_to_tell": 1}, "mean_difference": 0.0, "mean_absolute_difference_as_percent_of_the_mean_size": null, "mean_absolute_difference_in_changes_between_members_as_percent_of_their_mean_size": null}}}]}